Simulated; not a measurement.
{"material": "P6₃/mmc V₂AlC(0001) on P6₃mc ZnO(11-20)", "family": "metals on semiconductors and insulators", "design": {"substrate": "ZnO", "film": "V2AlC", "fit": 1}, "method": "One abrupt interface between two stoichiometric slabs in vacuum, at 0 K, with the film strained to the substrate. Indices are on the axes of each space group's standard setting. Each crystal was relaxed beforehand in r²SCAN+rVV10 in VASP. The learned potential PET-MAD ranked its faces and endings, and with D3 chose the arrangement, and but for magnetic metals and some other magnets set the film's thinning and inner displacements and each slab's far face, which DFT holds as they are. r²SCAN+rVV10 in our DFT code (PAW, 480 eV, dipole correction) relaxed up to 6 Å on each side of the interface, and the same atoms of each slab alone, for up to three pairs of endings. The values are those of the pair with the highest work of separation less the cost of its two cuts, which is the potential's less what the bare slabs gain in DFT. Band edges are those of the unstrained bulk crystals in HSE06, plus any spin–orbit shift from r²SCAN in VASP, lined up by the atoms' potentials in each slab's middle, and followed to the interface along any field there.", "check_against_measurements": {"summary": "The barriers were compared with published measurements on 249 pairs, whatever face was measured and with a pair's two barriers related by its measured gap, and were 0.45 eV off for electrons and 0.53 for holes (root mean square), with the largest misses on wide gaps. Their differences between two substrates under one metal beat predicting none, though for electrons only narrowly without the gaps of over 5 eV, but those between two metals on one substrate didn't: they were 0.44 eV off against 0.38, though 70% of those measured at 0.2 eV or more had the right sign. The works were compared with those of 62 pairs, mostly from liquid drops on ceramics or glass and then raised by 28% (the median by which the solid metals' calculated surface energies exceed their liquids' measured surface tensions), and were 0.76 J/m² too high on average, most of all on nitrides, SiC and diamond, and their differences were worse than predicting none (1.04 against 0.54 J/m²). The dipole is unchecked. Where two metals' barriers were calculated to differ by 0.65 eV or more, the measured difference was typically a third of that, so a ranking of metals is the calculation's, and may not hold in real contacts. The 25 electron barriers that were calculated at 0.6 eV or less, with 1.5 eV or more for holes, were 0.5 eV too low on average. About a fifth of the library was added after this comparison: most of its magnets, ordered alloys and semimetals, every crystal of over 24 atoms, and those with Pr, Nd or a noble gas. Eleven electron barriers with those metals, seven of them Cr's, were then 0.77 eV off, or 0.43 without Cr on BN, which was 2.2 eV too low. Three more were stopped unfinished.", "properties": {"electron barrier": {"bar": "missed, with an error in a change of substrate of 0.63 eV, against a bar of 0.40 and 1.31 for predicting no change", "least_change_taken_as_resolved": "0.65 eV"}, "hole barrier": {"bar": "missed, with an error in a change of substrate of 0.80 eV, against a bar of 0.40 and 1.71 for predicting no change", "least_change_taken_as_resolved": "0.8 eV"}}, "failed": {"a barrier's change between two metals on one substrate": "an error of 0.44 eV, against a bar of 0.40 and 0.38 for predicting no change", "work of separation": "an error in a change of 1.04 J/m², against a bar of 0.45 and 0.54 for predicting no change"}}, "known_limit": "Against measurements of liquid metals on crystals with a gap, this method's works of separation did worse than predicting no change. They are those of ideal, clean faces, and can be many times the measured ones, above all on diamond, SiC and nitrides.", "warnings": ["Nothing tests how far the two crystals would react in time, or whether this interface could be grown. Other faces, endings or oxygen contents can give very different values."], "caution": "Some of these results are doubtful; see the notes after them.", "substrate": {"formula": "ZnO", "space_group": "P6_3mc", "lattice_lengths_A": [3.232, 3.232, 5.202], "face": "(11-20)", "cells_in_the_ending": 1, "outer_planes_before_relaxing": "Zn₂O₂, Zn₂O₂ at 1.6 Å", "on_the_relaxed_bare_face": "each element's outermost atom lies at a depth of 0.0 Å for O and 0.2 Å for Zn", "hse06_gap_eV": 2.52, "r2scan_rvv10_gap_without_spin_orbit_coupling_eV": 1.19, "spin_orbit_coupling_included": true, "bare_ionisation_energy_eV": 7.19, "bare_electron_affinity_eV": 4.67}, "film": {"formula": "V2AlC", "space_group": "P6_3/mmc", "lattice_lengths_A": [2.88, 2.88, 13.097], "face": "(0001)", "cells_in_the_ending": 1, "outer_planes_before_relaxing": "V, C at 1.1 Å, V at 2.3 Å", "on_the_relaxed_bare_face": "each element's outermost atom lies at a depth of 0.0 Å for V, 1.0 Å for C and 4.3 Å for Al", "note": "The lattice lengths are the unstrained crystal's, and the bare levels the strained film's.", "bare_work_function_eV": 4.85}, "fit": "4 cells of V₂AlC(0001) on 1 of ZnO(11-20), with [1-100] along [0001], in 29.1 Å² and 88 atoms; the film is strained by +4.3% and −2.8% in the plane and −0.4% along its normal", "values": {"electron_barrier_eV": -0.06, "hole_barrier_eV": 2.58, "work_of_separation_J_per_m2": 3.89, "shortest_distance_across_A": 1.98, "interface_dipole_eV": 0.24}, "standard_errors": {"electron_barrier_eV": 0.2, "hole_barrier_eV": 0.2, "interface_dipole_eV": 0.2}, "definitions": {"electron_barrier_eV": "The substrate's conduction edge less the Fermi level.", "hole_barrier_eV": "The Fermi level less the substrate's valence edge.", "work_of_separation_J_per_m2": "The energy to part the interface into two relaxed slabs, with the film still strained.", "shortest_distance_across_A": "The shortest distance between an atom of the substrate and one of the film.", "interface_dipole_eV": "How far joining raises the film's levels against the substrate's, from where a common vacuum level puts them.", "standard_errors": "Rough allowances for tied endings, a field in a slab, charge in r²SCAN's bands or a semimetal's gap on the k-mesh. They aren't statistical, and leave out the method's own error."}, "search": ["the learned potential PET-MAD, with D3's dispersion, relaxed 32 placings of 2 pairs of endings, and has a work of separation of 4.53 J/m² for this one", "ZnO ends, before relaxing and in one cell of its face, in Zn₂O₂, Zn₂O₂ at 1.6 Å", "V₂AlC ends, before relaxing and in one cell of its face, in V, C at 1.1 Å, V at 2.3 Å"], "other_endings": [], "bonding": "shortest distance across 1.98 Å (V–O, the film's atom first); contacts within 1.17 times their covalent radii and 0.7 Å of both atoms' shortest: V–O 20.6 per nm² at 1.98–2.05 Å, V–Zn 13.7 per nm² at 2.58–2.64 Å", "structure": {"cell_A": [[5.202, 0.0, 0.0], [0.0, 5.598, 0.0], [0.0, 0.0, 48.0]], "symbols": "Zn Zn O O Zn Zn O O Zn Zn O O Zn Zn O O Zn Zn O O Zn Zn O O Zn Zn O O Zn Zn O O Zn Zn O O Zn Zn O O Zn Zn O O Zn Zn O O Zn Zn O O Zn Zn O O Al V C V Al V C V Al V C V Al V C V Al V C V Al V C V Al V C V Al V C V", "substrate_atoms": 56, "positions_from_the_learned_potential_A": [[5.06, 0.71, 7.43], [2.47, 4.9, 7.43], [3.24, 0.98, 7.19], [0.64, 4.63, 7.19], [5.2, 3.69, 8.76], [2.6, 1.91, 8.76], [3.23, 3.76, 8.81], [0.63, 1.84, 8.81], [5.19, 0.92, 10.44], [2.59, 4.68, 10.44], [3.22, 0.95, 10.4], [0.62, 4.65, 10.41], [0.0, 3.73, 12.03], [2.6, 1.87, 12.03], [3.23, 3.73, 12.03], [0.63, 1.87, 12.03], [0.0, 0.93, 13.64], [2.6, 4.66, 13.64], [3.23, 0.93, 13.64], [0.63, 4.66, 13.64], [0.0, 3.73, 15.26], [2.6, 1.87, 15.26], [3.23, 3.73, 15.26], [0.63, 1.87, 15.26], [0.0, 0.93, 16.88], [2.6, 4.66, 16.88], [3.23, 0.93, 16.88], [0.63, 4.66, 16.88], [0.0, 3.73, 18.49], [2.6, 1.87, 18.49], [3.23, 3.73, 18.49], [0.63, 1.87, 18.49], [0.0, 0.93, 20.11], [2.6, 4.66, 20.11], [3.23, 0.93, 20.11], [0.63, 4.66, 20.11], [0.0, 3.73, 21.72], [2.6, 1.87, 21.72], [3.23, 3.73, 21.72], [0.63, 1.87, 21.72], [0.02, 0.93, 23.33], [2.62, 4.67, 23.33], [3.25, 0.93, 23.33], [0.64, 4.67, 23.33], [5.19, 3.69, 24.86], [2.59, 1.91, 24.86], [3.23, 3.77, 25.01], [0.63, 1.83, 25.01], [0.04, 0.87, 26.62], [2.64, 4.73, 26.62], [3.28, 0.97, 26.43], [0.68, 4.63, 26.43], [0.27, 3.47, 27.91], [2.87, 2.12, 27.9], [2.8, 4.96, 28.69], [0.2, 0.63, 28.69], [0.22, 0.7, 40.81], [4.53, 2.1, 38.61], [3.66, 0.7, 37.5], [0.18, 0.7, 36.38], [4.49, 2.1, 34.23], [0.2, 0.69, 32.11], [3.66, 0.71, 31.01], [4.63, 2.06, 29.88], [0.22, 3.5, 40.81], [4.53, 4.89, 38.61], [3.66, 3.5, 37.5], [0.18, 3.5, 36.38], [4.49, 4.9, 34.23], [0.18, 3.5, 32.08], [3.67, 3.49, 31.01], [4.45, 4.95, 29.87], [2.83, 2.1, 40.81], [1.93, 3.5, 38.61], [1.06, 2.1, 37.5], [2.78, 2.1, 36.38], [1.89, 3.5, 34.23], [2.78, 2.09, 32.08], [1.07, 2.1, 31.0], [2.03, 3.53, 29.88], [2.83, 4.9, 40.81], [1.93, 0.7, 38.61], [1.06, 4.9, 37.5], [2.78, 4.9, 36.38], [1.89, 0.7, 34.23], [2.8, 4.9, 32.12], [1.06, 4.88, 31.01], [1.85, 0.64, 29.87]], "relaxed_positions_A": [[5.06, 0.71, 7.43], [2.47, 4.9, 7.43], [3.24, 0.98, 7.19], [0.64, 4.63, 7.19], [5.2, 3.69, 8.76], [2.6, 1.91, 8.76], [3.23, 3.76, 8.81], [0.63, 1.84, 8.81], [5.19, 0.92, 10.44], [2.59, 4.68, 10.44], [3.22, 0.95, 10.4], [0.62, 4.65, 10.41], [0.0, 3.73, 12.03], [2.6, 1.87, 12.03], [3.23, 3.73, 12.03], [0.63, 1.87, 12.03], [0.0, 0.93, 13.64], [2.6, 4.66, 13.64], [3.23, 0.93, 13.64], [0.63, 4.66, 13.64], [0.0, 3.73, 15.26], [2.6, 1.87, 15.26], [3.23, 3.73, 15.26], [0.63, 1.87, 15.26], [0.0, 0.93, 16.88], [2.6, 4.66, 16.88], [3.23, 0.93, 16.88], [0.63, 4.66, 16.88], [0.0, 3.73, 18.49], [2.6, 1.87, 18.49], [3.23, 3.73, 18.49], [0.63, 1.87, 18.49], [0.0, 0.93, 20.11], [2.6, 4.66, 20.11], [3.23, 0.93, 20.11], [0.63, 4.66, 20.11], [0.0, 3.73, 21.72], [2.6, 1.87, 21.72], [3.23, 3.73, 21.72], [0.63, 1.87, 21.72], [0.02, 0.93, 23.35], [2.62, 4.67, 23.35], [3.25, 0.93, 23.32], [0.65, 4.66, 23.32], [5.2, 3.69, 24.88], [2.6, 1.91, 24.88], [3.24, 3.77, 25.0], [0.63, 1.83, 25.0], [0.04, 0.87, 26.64], [2.64, 4.73, 26.64], [3.29, 0.96, 26.43], [0.69, 4.64, 26.43], [0.3, 3.44, 27.88], [2.9, 2.16, 27.88], [2.79, 4.96, 28.71], [0.19, 0.63, 28.71], [0.21, 0.7, 40.84], [4.52, 2.1, 38.64], [3.65, 0.7, 37.53], [0.17, 0.7, 36.4], [4.48, 2.1, 34.26], [0.19, 0.69, 32.12], [3.66, 0.7, 31.02], [4.61, 2.07, 29.89], [0.21, 3.5, 40.84], [4.52, 4.9, 38.64], [3.65, 3.5, 37.53], [0.17, 3.5, 36.4], [4.48, 4.9, 34.26], [0.18, 3.5, 32.09], [3.66, 3.49, 31.02], [4.47, 4.94, 29.89], [2.81, 2.1, 40.84], [1.92, 3.5, 38.64], [1.05, 2.1, 37.53], [2.77, 2.1, 36.4], [1.88, 3.5, 34.26], [2.78, 2.09, 32.09], [1.06, 2.11, 31.02], [2.01, 3.52, 29.89], [2.81, 4.9, 40.84], [1.92, 0.7, 38.64], [1.05, 4.9, 37.53], [2.77, 4.9, 36.4], [1.88, 0.7, 34.26], [2.79, 4.9, 32.12], [1.06, 4.89, 31.02], [1.87, 0.66, 29.89]], "largest_force_eV_per_A": 0.013}, "notes_on_the_results": {"warnings": ["The Fermi level has reached r²SCAN's own conduction band, whose carriers hold it back, so the barriers are less sure. The edges are read just behind the relaxed atoms.", "A negative barrier's size isn't reliable, since the edges were corrected after the charge had settled, and the k-mesh misses the band's extremum. It means that there is little or no barrier, and that the other is about the gap.", "The joined cell has rearranged, moving an atom of O in ZnO by 1.4 Å, and another search could end elsewhere.", "The crystals have begun to react or mix, and the values include that. These atoms have lost at least half of their shortest bonds to their own crystal, and are bonded to the other: 2 Zn of ZnO (from O to V) and 2 O of ZnO (from Zn to V)."]}, "run_times": ["structure search with the learned potential PET-MAD and D3 (88 atoms): 119 s on 16 vCPUs (Intel Xeon).", "r²SCAN+rVV10 potentials and edges of a bulk crystal in our DFT code (4 atoms): 4 s on 16 vCPUs (AMD EPYC).", "HSE06 band edges of a bulk crystal in our DFT code (4 atoms): 13 s on 16 vCPUs (Intel Xeon).", "r²SCAN+rVV10 relaxation of a slab in our DFT code, 3 runs (32 to 88 atoms): 21 to 282 s each on 16 vCPUs (AMD EPYC, Intel Xeon).", "r²SCAN+rVV10 single point of a slab in our DFT code, 3 runs (32 to 88 atoms): 56 to 278 s each on 16 vCPUs (AMD EPYC, Intel Xeon)."]}